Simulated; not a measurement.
{"formula": "Zr2Mn", "space_group": "C2/m", "property": "magnetic ordering temperature, exchange couplings and magnons", "method": {"name": "r²SCAN linear response, with a classical Monte Carlo", "program": "The DFT code and UppASD 6.0.2"}, "notes": ["These values belong to the calculated collinear order, which may well not be the real one, and another order would have others.", "The spins are turned slightly, with all the electrons free to relax, and the energy is mapped on E = −Σ J e·e over pairs of unit vectors, so a positive J favours parallel spins.", "The Curie–Weiss temperature is much rougher than an ordering temperature, and can have the wrong sign where couplings compete.", "A coupling's neighbours are the number of such pairs that an atom of its first site has, on average.", "An element's sites are numbered as they come in the structure.", "The remaining notes are on the crystal's structure and ground state.", "r²SCAN can give a metal moments that are too large, or that the real one lacks, and can choose the wrong order.", "r²SCAN's large moments on Mn made several metals' volumes over 5% too large in our tests."], "caution": "Some of these results are doubtful; see the notes after them.", "structure": {"cell": {"a": 11.124, "b": 3.19, "c": 8.223, "beta": 121.85}, "sites": [["Zr", "4i", 0.0943, 0, 0.3559], ["Zr", "4i", 0.3527, 0, 0.9521], ["Mn", "4i", 0.3682, 0, 0.3342]], "relaxed_in": "r²SCAN", "starting_structure": "a guess, made by putting other elements into a known structure and scaling its cell"}, "values": {"neel_temperature_K": 417, "mean_field_temperature_K": 659, "curie_weiss_temperature_K": 413, "model_keeps_the_order": true, "magnon_bandwidth_meV": 207, "fastest_magnon_speed_km_per_s": 20, "slowest_magnon_speed_km_per_s": 14, "mean_spins_with_what_they_induce_μB": {"Mn": 2.78}, "chief_couplings": [{"pair": "Mn–Mn", "distance_Å": 2.76, "neighbours": 1, "spins": "parallel", "J_meV": 80.6}, {"pair": "Mn–Mn", "distance_Å": 3.19, "neighbours": 2, "spins": "parallel", "J_meV": 7.4}, {"pair": "Mn–Mn", "distance_Å": 4.22, "neighbours": 2, "spins": "parallel", "J_meV": 9.2}, {"pair": "Mn–Mn", "distance_Å": 4.94, "neighbours": 2, "spins": "opposed", "J_meV": -9.2}, {"pair": "Mn–Mn", "distance_Å": 4.94, "neighbours": 2, "spins": "opposed", "J_meV": -0.2}, {"pair": "Mn–Mn", "distance_Å": 6.38, "neighbours": 2, "spins": "parallel", "J_meV": 8.1}, {"pair": "Mn–Mn", "distance_Å": 7.47, "neighbours": 1, "spins": "parallel", "J_meV": 16.7}]}, "ground_state": {"method": "r²SCAN", "program": "dft", "energy_above_hull_meV_per_atom": 77, "magnetic_order": "antiferromagnetic"}, "notes_on_the_results": {"notes": ["With all its spins parallel, the crystal lies 10 meV per spin above this order in r²SCAN, which is far less than in the model. So its spins don't follow the model, and none of these values can be relied on.", "In this calculation it is a metal. The moments on Zr1 (0.29 μB) and Zr2 (0.29 μB) count as induced, and not as spins. Induced moments are by Hirshfeld's partitioning.", "All of one atom's couplings add up to: Mn +170 meV. In such a sum each counts as positive where it favours this order. The model fades them out between 12 and 24 Å, and each sum is of the faded ones, though the chief couplings are given whole. In the model, parallel spins lie 32 meV per spin above this order, with the structure held.", "In the model this order is stable against every small turn, so no spiral, canting or other order lies lower.", "The magnons are from linear spin-wave theory without anisotropy. The higher magnons would be broadened by the electrons' spin flips.", "The response is on a k-mesh of 384 points, with a smearing of 0.1 eV.", "A metal's distant couplings converge slowly. In our test on 142 metals of up to 16 atoms, by the force theorem, a k-mesh 1.5 times as fine, with the couplings faded out by 36 Å, changed the mean-field temperature by a median 1%. It changed those stiffnesses and magnon speeds that we would give as values by a median 3%, and one in ten by over 14%, and it reversed the order's stability against small turns in 9 of the metals.", "The remaining notes are on the crystal's structure and ground state.", "Another structure of this formula, one built by analogy in space group Fd-3m, lies 24 meV per atom below the crystal."]}, "run_times": {"this_property": ["r²SCAN single point (12 atoms, 60 k-points, spin-polarised, light settings): 15 s on 4 vCPUs (Intel Xeon).", "r²SCAN single point with exchange couplings (12 atoms, 384 k-points, spin-polarised): 12 min on 16 vCPUs (Intel Xeon).", "UppASD, classical Heisenberg Monte Carlo temperature scan with the model's ground state and spin waves (4 spins and 1,862 couplings per cell, supercells of some thousands of spins): 6.9 min on 2 vCPUs (AMD EPYC).", "Together these used 3.6 vCPU-hours."]}}